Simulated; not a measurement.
{"formula": "Y2Mg3Ag9", "space_group": "C222", "property": "plasma frequency and Fermi velocity", "method": {"name": "r²SCAN", "program": "The DFT code and BoltzTraP2 26.3.1", "known_error": "In our tests on 28 metals, its plasma frequencies missed the measured ones by 13% in the median and were mostly too high, most of all in the magnets Fe and FeSn, at 1.7 and 2.6 times the measured."}, "notes": ["BoltzTraP2 interpolated the bands from 2349 irreducible k-points. The sums over the Fermi surface are at 300 K, without spin–orbit coupling. The plasma frequency is Drude's, unscreened. All electrons are taken to have one mean free path λ, which isn't calculated. Correlations that make electrons heavier are left out."], "structure": {"cell": {"a": 5.45, "b": 10.015, "c": 10.014}, "sites": [["Y", "4k", 0.25, 0.25, 0.7484], ["Mg", "2a", 0, 0, 0], ["Mg", "2b", 0, 0.5, 0], ["Mg", "2c", 0.5, 0, 0.5], ["Ag", "2d", 0, 0, 0.5], ["Ag", "4k", 0.25, 0.25, 0.0532], ["Ag", "4k", 0.25, 0.25, 0.4441], ["Ag", "8l", 0.2497, 0.4456, 0.2489]], "relaxed_in": "r²SCAN", "starting_structure": "a guess, made by putting other elements into another crystal's structure, and relaxing or resizing it with learned potentials"}, "values": {"plasma_frequency_eV": 4.5, "rms_fermi_velocity_1e5_m_per_s": 5.69, "resistivity_times_mean_free_path_1e-16_ohm_m2": 15.6, "lowest_plasma_frequency_eV": 4.35, "highest_plasma_frequency_eV": 4.58, "resistivity_times_mean_free_path_along_best_axis_1e-16_ohm_m2": 14.8, "resistivity_times_mean_free_path_along_worst_axis_1e-16_ohm_m2": 17.2}, "ground_state": {"method": "r²SCAN", "program": "dft", "energy_above_hull_meV_per_atom": 21, "magnetic_order": "none"}, "notes_on_the_results": {"notes": ["The plasma frequency is 4.58 eV along c, 4.56 along b and 4.35 along a, with a root mean square of 4.50. On their own k-mesh, these sums have 0.47 states per eV and atom at the Fermi level.", "The resistivity times λ is 14.8 × 10⁻¹⁶ Ω m² along c, 14.9 along b and 17.2 along a, with a harmonic mean of 15.6."]}, "run_times": {"this_property": ["r²SCAN single point with band energies, 11 runs (14 atoms, 180 k-points): from 27 s (bands at 65 k-points) to 3.2 min (bands at 320 k-points) on 16 vCPUs, summing to 16 min.", "BoltzTraP2, band interpolation and Boltzmann transport, 5 runs (14 atoms, 6 bands): from 6 s (65 irreducible k-points) to 29 s (2,349 irreducible k-points) on 4 vCPUs (Intel Xeon), summing to 56 s.", "Together these used 4.4 vCPU-hours."]}}